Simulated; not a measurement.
{"formula": "La3RuPt", "space_group": "Pnma", "property": "orbital make-up of the electronic states", "method": {"name": "r²SCAN, with Löwdin's projections of the states", "program": "our DFT code", "known_error": "In our tests on 61 crystals, our DFT code and VASP agreed within 0.05 eV on a centre and 1 point on a share nine times in ten, but another choice of orbitals often changes a share by 10 to 60% of itself, and typically moves a centre by 0.1 eV, or by 0.3 for an early metal's d and 0.7 for a metal's p."}, "notes": ["Our DFT code projects the states on free atoms' orbitals, made orthogonal by Löwdin's method, and our own script averages over energy, so counts and shares are approximate.", "A shell's centre is the mean energy of the middle 80% of its filled states, over all its element's atoms, and its marks are the means around their 10% and 90% points. Its count includes its share of the bonds, so a formally empty shell has one too.", "Energies are from the Fermi level, and states are counted down to −12 eV, or −17 for La 5d. A shell may have gaps between its marks, so its centre is a mean and needn't be a level. Weight in a distant band can pull a mark far out, and the centre too.", "Densities of states are of both spins, and are converged to about 5%, except beside narrow peaks and in dips. Those at the Fermi level are averaged over about 0.1 eV, so beside a steep edge they take in its tail.", "The rest of the states lies in shells that aren't named, such as most elements' outer s, or in no orbital, as between the atoms. Most metals' empty p shells aren't projected on, so their neighbours' counts and shares take in part of that weight.", "The d shell of La is wide enough to take in part of the neighbours' states, so its weight in the filled states and at the Fermi level can be too high.", "The f shell of La is empty in the free atom, so its count is mixed in from other states, and its weight in the filled states and at the Fermi level depends much on the projection.", "These states are calculated without spin–orbit coupling, which would split Pt 5d."], "caution": "The crystal's structure or ground state is in some doubt; see the notes after the results.", "structure": {"cell": {"a": 7.701, "b": 4.873, "c": 14.341}, "sites": [["La", "4c", 0.0463, 0.25, 0.1511], ["La", "4c", 0.1873, 0.25, 0.517], ["La", "4c", 0.302, 0.25, 0.8099], ["Ru", "4c", 0.094, 0.25, 0.9405], ["Pt", "4c", 0.4391, 0.25, 0.1448]], "relaxed_in": "r²SCAN", "starting_structure": "a guess, made by putting other elements into another crystal's structure, and relaxing or resizing it with learned potentials"}, "values": {"filled_shells": {"La 5d": {"electrons_per_atom": 2.2, "centre_eV": -2.06, "lower_mark_eV": -3.8, "upper_mark_eV": -0.3}, "La 4f": {"electrons_per_atom": 0.2, "centre_eV": -1.96, "lower_mark_eV": -3.4, "upper_mark_eV": -0.4}, "Ru 4d": {"electrons_per_atom": 7.3, "centre_eV": -2.05, "lower_mark_eV": -3.0, "upper_mark_eV": -1.2}, "Pt 5d": {"electrons_per_atom": 8.9, "centre_eV": -3.37, "lower_mark_eV": -3.7, "upper_mark_eV": -2.8}}, "states_at_the_fermi_level_per_eV_per_atom": 0.69, "mean_states_per_eV_per_atom_in_ranges_from_the_fermi_level": {"−1.5 to 0 eV": 0.69, "−0.3 to 0 eV": 0.6, "0 to 0.3 eV": 0.85, "0 to 1.5 eV": 0.92}, "shares_at_the_fermi_level_percent": {"La 5d": 62, "Ru 4d": 9, "La 4f": 6, "Pt 5d": 4, "the rest": 19}, "states_at_the_fermi_level_per_eV_per_atom_of_its_element": {"La 5d": 0.71, "La 4f": 0.068, "Ru 4d": 0.31, "Pt 5d": 0.14}}, "ground_state": {"method": "r²SCAN", "program": "our DFT code", "energy_above_hull_meV_per_atom": 11, "magnetic_order": "none"}, "notes_on_the_results": {"notes": ["Within 1.5 eV of the Fermi level the density of states, per eV and atom and averaged over about 0.1 eV, is highest (1.23) at the upper end of that range. Within 1.5 eV of the Fermi level it is lowest (0.38) at −1.20 eV.", "The remaining notes are on the crystal's structure and ground state.", "Learned potentials relaxed some other structures of this formula and put them higher, and DFT didn't calculate them, so one may still be lower."]}, "run_times": {"this_property": ["Our DFT code, r²SCAN single point with density of states (20 atoms, 105 k-points, 630-point k-mesh for the density of states): 1.8 min on 16 vCPUs (Intel Xeon)."]}}